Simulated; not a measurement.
{"formula": "V3Mn8Al", "space_group": "P3m1", "property": "plasma frequency and Fermi velocity", "method": {"name": "r²SCAN", "program": "The DFT code and BoltzTraP2 26.3.1", "known_error": "In our tests on 28 metals, its plasma frequencies missed the measured ones by 13% in the median and were mostly too high, most of all in the magnets Fe and FeSn, at 1.7 and 2.6 times the measured."}, "notes": ["BoltzTraP2 interpolated the bands from 348 irreducible k-points. The sums over the Fermi surface are at 300 K, without spin–orbit coupling. The plasma frequency is Drude's, unscreened. All electrons are taken to have one mean free path λ, which isn't calculated. Correlations that make electrons heavier are left out.", "These are the figures of the magnetic order that is given, and can change much with that order.", "The remaining notes are on the crystal's structure and ground state.", "r²SCAN can give a metal moments that are too large, or that the real one lacks, and can choose the wrong order."], "structure": {"cell": {"a": 4.902, "c": 7.6}, "sites": [["V", "1a", 0, 0, 0], ["V", "1a", 0, 0, 0.386], ["V", "1b", "1/3", "2/3", 0.5101], ["Mn", "1c", "2/3", "1/3", 0.4357], ["Mn", "1c", "2/3", "1/3", 0.9396], ["Mn", "3d", 0.4933, 0.5067, 0.1897], ["Mn", "3d", 0.8388, 0.1612, 0.688], ["Al", "1b", "1/3", "2/3", 0.8774]], "relaxed_in": "r²SCAN", "starting_structure": "a guess, made by putting other elements into another crystal's structure, and relaxing or resizing it with learned potentials"}, "values": {"plasma_frequency_eV": 1.96, "rms_fermi_velocity_1e5_m_per_s": 1.55, "resistivity_times_mean_free_path_1e-16_ohm_m2": 26.5, "lowest_plasma_frequency_eV": 1.34, "highest_plasma_frequency_eV": 2.2, "resistivity_times_mean_free_path_along_best_axis_1e-16_ohm_m2": 22.2, "resistivity_times_mean_free_path_along_worst_axis_1e-16_ohm_m2": 42.8, "spin_polarisation_of_current_percent": 48}, "ground_state": {"method": "r²SCAN", "program": "dft", "energy_above_hull_meV_per_atom": 242, "magnetic_order": "ferrimagnetic"}, "notes_on_the_results": {"notes": ["The plasma frequency is 2.20 eV in the ab plane and 1.34 along c, with a root mean square of 1.96.", "The resistivity times λ is 22.2 × 10⁻¹⁶ Ω m² in the ab plane and 42.8 along c, with a harmonic mean of 26.5.", "The mean plasma frequency is 1.68 eV for the majority spin and 1.00 eV for the minority spin, which add in squares. In these sums the two spins have 0.23 and 0.57 states per eV and atom, with root-mean-square velocities of 2.48 and 0.94 × 10⁵ m/s. With one relaxation time, the current's spin polarisation is 48%, in favour of the majority spin."]}, "run_times": {"this_property": ["r²SCAN single point with band energies, 5 runs (12 atoms, 700 k-points, spin-polarised): from 49 s (bands at 54 k-points) to 2.1 min (bands at 320 k-points) on 16 vCPUs (Intel Xeon), summing to 7.1 min.", "BoltzTraP2, band interpolation and Boltzmann transport, 3 runs (12 atoms, 17 bands): from 7 s (54 irreducible k-points) to 9 s (348 irreducible k-points) on 4 vCPUs (AMD EPYC), summing to 23 s.", "Together these used 1.9 vCPU-hours."]}}